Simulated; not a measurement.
{"series": "Core-level shifts of In in litharge-type SnO", "what_changes": "its site, its partner and the charge", "about": "These values are gathered from the members' own records, and the series may have further members that aren't given here. A pair of members is compared in the methods that have both. The methods disagree on it if two put it in opposite orders, each by more than any stated margin, and it's otherwise too close to tell if one is within that margin. Signs are counted likewise. A percentage is null where the mean size is within the margin. Agreement between methods doesn't show that they're right.", "quantities": [{"quantity": "its In 3d shift, against the line of In_Sn(-1) in the same crystal, in eV", "methods_and_checks": ["Each is a ΔSCF shift in VASP, with a whole core hole, on r²SCAN's structure in a cell of 120 sites, and is positive for a higher binding energy. A small v is a vacancy. This method missed its lab check: r²SCAN's shifts of hosts' atoms were a mean 56% off those measured for the same bonds at surfaces, at interfaces and in films, mostly too large at charged defects and too small at neutral ones, and its shifts of guests were 89% off. That of Si–H in silicon had the wrong sign, and no metal's line was checked."], "members": [{"member": "F_O–In_Sn(0)", "note": "The In has 3 O at 2.30 to 2.44 Å and 1 F at 2.51 Å.", "r²SCAN": 0.36, "HSE06": 0.37, "PBEsol": 0.35}, {"member": "In_Sn–Y_Sn(0)", "note": "The In has 4 O at 2.33 to 2.36 Å.", "r²SCAN": 0.38, "HSE06": 0.39, "PBEsol": 0.36}, {"member": "In_Sn–v_O(+1)", "note": "The In has 3 O at 2.28 to 2.41 Å.", "r²SCAN": 0.54, "HSE06": 0.58, "PBEsol": 0.54}, {"member": "In_Sn–v_O(-1)", "note": "The In has 3 O at 2.35 to 2.38 Å.", "r²SCAN": -0.04, "HSE06": -0.03, "PBEsol": -0.02}], "agreement": {"margin": 0.1, "all methods": {"on_each_member's_sign": {"agree": 3, "disagree": 0, "too_close_to_tell": 1}, "on_each_pair's_order": {"agree": 5, "disagree": 0, "too_close_to_tell": 1}}, "HSE06 against r²SCAN": {"on_each_member's_sign": {"agree": 3, "disagree": 0, "too_close_to_tell": 1}, "on_each_pair's_order": {"agree": 5, "disagree": 0, "too_close_to_tell": 1}, "mean_difference": 0.0175, "mean_absolute_difference_as_percent_of_the_mean_size": 5.3, "mean_absolute_difference_in_changes_between_members_as_percent_of_their_mean_size": 5.1}, "PBEsol against r²SCAN": {"on_each_member's_sign": {"agree": 3, "disagree": 0, "too_close_to_tell": 1}, "on_each_pair's_order": {"agree": 5, "disagree": 0, "too_close_to_tell": 1}, "mean_difference": -0.0025, "mean_absolute_difference_as_percent_of_the_mean_size": 3.8, "mean_absolute_difference_in_changes_between_members_as_percent_of_their_mean_size": 7.4}}}]}